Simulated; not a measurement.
{"formula": "BeIn2I4", "space_group": "P2_1", "property": "Bader charges", "method": {"name": "r²SCAN+rVV10, with Bader's analysis of the density", "program": "our DFT code", "known_error": "In our tests on over 100 crystals, our DFT code's and VASP's mean charges of an element differed by 0.01 e in the median, and by about 0.3 e at most, in perchlorates, where our DFT code's match a calculation with all the electrons."}, "notes": ["A Bader charge is not an oxidation state: in a salt it's usually smaller, and in an alloy it also counts how the atoms share the space.", "Our own script averages the atoms' charges, and gives any maximum of the density on a bond between two like atoms of a non-metal or metalloid to those atoms.", "The values leave out spin–orbit coupling.", "The remaining notes are on the crystal's structure and ground state.", "The gap of a halide in r²SCAN+rVV10 is typically 25 to 35% too narrow, by our tests.", "With spin–orbit coupling a gap in r²SCAN+rVV10 is usually too narrow, so it needn't be nearer the real one than the gap without."], "values": {"mean_charges_e": {"Be": 1.62, "In": 0.67, "I": -0.74}, "mean_basin_volumes_Å3": {"Be": 2.6, "In": 31.7, "I": 46.7}}, "structure": {"cell": {"a": 7.157, "b": 7.689, "c": 9.78, "beta": 109.98}, "sites": [["Be", "2a", 0.1974, 0, 0.2853], ["In", "2a", 0.2042, 0.4692, 0.5374], ["In", "2a", 0.2803, 0.4541, 0.0838], ["I", "2a", 0.0316, 0.7416, 0.7876], ["I", "2a", -0.0051, 0.7419, 0.2239], ["I", "2a", 0.3707, 0.0161, 0.5462], ["I", "2a", 0.4203, 0.0081, 0.1484]], "relaxed_in": "r²SCAN+rVV10", "starting_structure": "a guess, made by putting other elements into another crystal's structure, and relaxing or resizing it with learned potentials"}, "ground_state": {"method": "r²SCAN+rVV10", "program": "our DFT code", "energy_above_hull_meV_per_atom": 12, "magnetic_order": "none"}, "run_times": {"this_property": ["Our DFT code, r²SCAN+rVV10 single point with Bader charges (14 atoms, 72 k-points): 26 s on 16 vCPUs (Intel Xeon)."]}}